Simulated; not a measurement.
{"formula": "Fr2TlGaCl6", "space_group": "Fm-3m", "property": "effective masses", "method": {"name": "r²SCAN+rVV10 without spin–orbit coupling or phonons, as the bare bands' conductivity masses, averaged over each edge's carriers at 300 K", "program": "The DFT code and BoltzTraP2 26.3.1", "known_error": "In our tests against HSE06 with spin–orbit coupling, r²SCAN's mean masses were 8% off for the electrons of 12 semiconductors and 13% off for the holes of nine, which were mostly too light."}, "notes": ["The distance to the next band is the least at one k-point, among the states within 0.1 eV of the edge.", "Spin–orbit coupling on its heavy atoms can change the masses markedly.", "The remaining notes are on the crystal's structure and ground state.", "Nearly all the compounds of Fr from which the hull is built are copies of like elements' compounds, so a missing competing phase is likelier than usual.", "Without spin–orbit coupling, the gap in r²SCAN+rVV10 of a halide of Tl or Pb is typically about 10% too narrow."], "structure": {"cell": {"a": 10.752}, "sites": [["Fr", "8c", 0.25, 0.25, 0.25], ["Tl", "4a", 0, 0, 0], ["Ga", "4b", 0.5, 0.5, 0.5], ["Cl", "24e", 0.2792, 0, 0]], "relaxed_in": "r²SCAN+rVV10", "starting_structure": "a guess, made by putting other elements into another crystal's structure, with its cell estimated from like compounds, by learned potentials and a fit to DFT's volumes"}, "values": {"electron_mass_mₑ": 0.4, "electron_density_of_states_mass_mₑ": 0.98, "effective_density_of_conduction_states_at_300_K_per_cm3": 2.4e+19, "conduction_bottom_at": "L", "distance_to_the_next_conduction_band_eV": 2.76, "hole_mass_mₑ": 0.78, "hole_density_of_states_mass_mₑ": 2.7, "effective_density_of_valence_states_at_300_K_per_cm3": 1.1e+20, "valence_top_at": "X", "distance_to_the_next_valence_band_eV": 0.84}, "ground_state": {"method": "r²SCAN+rVV10", "program": "dft", "energy_above_hull_meV_per_atom": 21, "magnetic_order": "none"}, "run_times": {"this_property": ["r²SCAN+rVV10 single point with band energies (10 atoms, 3×3×3 k-mesh, bands at 16 k-points): 27 s on 4 vCPUs (Intel Xeon).", "r²SCAN+rVV10 single point with band energies, 5 runs (10 atoms, 3×3×3 k-mesh): from 16 s (bands at 134 k-points) to 45 s (bands at 320 k-points) on 16 vCPUs (Intel Xeon), summing to 2.4 min.", "BoltzTraP2, band interpolation and Boltzmann transport (10 atoms, 2 bands, 367 irreducible k-points): 7 s on 4 vCPUs (AMD EPYC).", "Together these used 41 vCPU-minutes."]}}